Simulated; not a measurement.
{"film": "amorphous InGaZnO₄ of low density (5.53 g/cm³)", "defect": "two H in an oxygen vacancy", "series": "Pairs of H in oxygen vacancies in amorphous InGaZnO₄ of low density (5.53 g/cm³), from site to site", "method": "Plane-wave PAW DFT in our DFT code, at the one k-point (¼, ¼, ¼) and at the film's own fixed lattice. r²SCAN found the structures, with the middle of a smooth cutoff at 330 eV in the searches and then at 540 eV. HSE06, DD-PBE0 and HISS are single points at those structures, at 510 eV. DD-PBE0 has 1/ε∞ = 0.292 of exact exchange, by the film's calculated ε∞, and HISS is a double range-separated hybrid. An even number of electrons was relaxed without spin, and then tested for a lower magnetic state in r²SCAN, but in the hybrids only at saddles with a narrow gap. \"HSE06, relaxed\" is no single point, but has each structure converged again in HSE06. At each charge DFT relaxed starting structures about the site, and for a full shell that stayed there a learned potential proposed more. The lowest form at the site was taken, which needn't be the lowest in the cell. Where hops were searched, it then settled, step by step, into any lower minimum that it reaches with its electrons kept, either over less than 0.2 eV or, if that minimum is no hop away, by a way no higher than its lowest hop. Values are for the settled form unless they say otherwise. At charge 0 only forms with both H on metals were searched, and others may lie lower. At +2, which was searched less widely, the pair is H₂, or one H on metal with a hydroxyl near it. A hop moves an O or H by over 1.5 Å to another site, or changes what an H is bonded to. It keeps any trapped electrons at every minimum and saddle on its way, and in r²SCAN has a barrier back of at least 0.15 eV. Its barrier is r²SCAN's highest saddle over the start, with no zero-point energy or correction for images. Where it has several, those within 0.1 eV of that one were tested too, and some lower ones, as where its prefactor is large. Its rate adds the waiting time over any of them that lengthens the wait by a quarter or more in some method. An untested one may still be the slowest. A rate is along that one way, and counts no time in any minimum but the start. A hop's end may fall further. A single hop may be undone, so these aren't the activation energies of diffusion. Climbing-image nudged elastic bands (NEBs) ran towards the likeliest neighbouring minima. A saddle was sought at each hump, and any that converged was relaxed down both sides, until saddles, or NEBs with no hump, joined the two ends, or a few rounds had run. The lowest hops found are given, with each sort of end in turn. Rates are from harmonic transition-state theory with quantum modes and no thermal expansion, times Skodje and Truhlar's tunnelling factor for a parabolic barrier. A prefactor is one saddle's rate divided by exp(−barrier/kT), so it includes the zero-point energy, which the barrier leaves out. Every method's rate has r²SCAN's prefactor, in which any other mode within 15 cm⁻¹ of zero counts as 15. The modes are the whole cell's, at the lower cutoff. Structures and charges are r²SCAN's. In, Ga and Zn count as bonded to O within 2.65, 2.35 and 2.5 Å, and to H within 2.45, 2.2 and 2.25. A bond to O is broken or made if it passes that by 0.15 Å on both sides. Coordinates are in Å from the O, the vacant site, the H or the middle of two H.", "film's_making": "The film is modelled by 8 cubic, periodic and stoichiometric cells of 168 atoms, with no surface and no hydrogen of their own. A learned potential cooled each from a melt, at 10 K/ps from 1,900 to 700 K, in a swollen box that it then released, which left it less dense, with wider voids. r²SCAN relaxed the cells to zero pressure, though a cube keeps a shear stress of about 1 GPa, and aged them: it put a vacancy (neutral, and +2) or a proton at each O, or a hydride beside each metal atom, relaxed, undid that and relaxed again, and kept any form that was over 0.04 eV lower with no O–O or metal–metal bond. A wider search can still find lower ones. A sputtered or ALD film isn't made so, and its structure may differ.", "known_errors": "At 34 sites r²SCAN's search was repeated with twice the effort and another seed. Of their 50 lowest barriers, 37 stayed within 0.05 eV. The rest moved by a median of 24%, and three several-fold, mostly as the defect began in another form. At the full cutoff and with opposite finite differences, 12 hops' r²SCAN prefactors moved by 0.08 of a decade (root mean square; 20%), but the harmonic approximation itself wasn't tested. Converged again in cells eight times as large, in r²SCAN at the lower cutoff, 61 barriers moved by 0.10 eV (root mean square; 12% of their mean), and most where the defect rearranges the film widely. Nine more had saddles whose filled level lay over r²SCAN's conduction edge or within 0.3 eV of it, and at least four of those ionised. Even with their electrons kept at the defect, the nine fell by 25% on average (17% in HSE06 at those structures), and two by over 75%. At the same structures, 31 r²SCAN barriers differed in VASP by 0.05 eV (root mean square; 6%). Against the RPA at the same structures, 36 barriers of defects with H were on average 12% lower in r²SCAN, and 7 to 8% in HSE06 and DD-PBE0, while HISS's scattered by 12%. For 24 of bare vacancies, the root mean square difference was 5% in HSE06 and DD-PBE0, 10% in r²SCAN and 14% in HISS.", "lab_check": "We found no measured barrier or rate that is known to be this defect's, so these values are unchecked. Models of films' anneals and transistors' drift that were built on like calculations have missed their tests against measurements.", "cell": {"atoms": "In24 Ga24 Zn24 O96", "side_Å": 13.13, "film's_density_g/cm³": 5.53}, "site": "cell 3, site 116 (GaZn2), an O that was chosen at random, apart from its cell's others", "charges": [{"charge": "0", "start": {"vacant_O_site_in_the_perfect_film": {"its_metals_(and_how_many_O_each_has)": "Ga at 1.85 Å (4 O), Zn at 1.87 Å (3 O), Zn at 1.97 Å (4 O)", "Bader_charge_e": -1.27, "electron's_potential_energy_over_the_mean_at_O_eV": 0.5}, "hydrogen_is": "two H on metals", "hydrogen": [{"nearest_O_Å": 2.824, "its_metals": "Zn at 1.69 Å (2 O), Zn at 1.71 Å (3 O)", "other_H_Å": 2.625, "Bader_charge_e": -0.43}, {"nearest_O_Å": 2.492, "its_metals": "Ga at 1.63 Å (3 O), Zn at 1.73 Å (2 O)", "other_H_Å": 2.625, "Bader_charge_e": -0.44}]}, "search": "91 relaxations at neighbouring places, 29 NEBs and 35 saddles", "ionising": "It can give electrons to the conduction band, as it becomes H₂. In r²SCAN the lowest such way found has its top 1.84 eV over the start. That is only an upper bound, and has no rate, since the band lies well over its true edge at this k-point.", "hops": [{"hop": "H moves among the metals", "saddles_on_the_way": 2, "at_the_highest": "a rearrangement on the way", "H_moves_Å": [1.6, 0.48], "film's_change": {"furthest_move": "Zn by 1.53 Å", "move_over_0.5_Å": "6 Zn, 5 O and 1 In", "bonds_broken": "1 In–O and 7 Zn–O", "bonds_made": "1 In–O and 9 Zn–O"}, "saddle": {"its_unstable_mode_moves_most": "H", "hydrogen": [{"nearest_O_Å": 2.749, "its_metals": "Zn at 1.56 Å (2 O)", "other_H_Å": 2.716, "Bader_charge_e": -0.39}, {"nearest_O_Å": 2.482, "its_metals": "Ga at 1.60 Å (3 O), Zn at 1.82 Å (2 O)", "other_H_Å": 2.716, "Bader_charge_e": -0.44}], "atoms_within_3.5_Å_of_the_moving_H_xyz": "H 0.00 0.00 0.00; Zn 1.50 0.17 0.43; Zn 0.03 2.23 -1.22; H 1.76 -0.95 1.84; O -0.04 1.01 -2.56; O 2.74 0.24 -1.18; O 2.08 1.72 1.37; O -0.17 3.36 0.18; Zn 1.74 0.54 -2.98", "imaginary_wavenumber_cm⁻¹": 102}, "end": {"hydrogen_is": "two H on metals", "hydrogen": [{"nearest_O_Å": 2.745, "its_metals": "Zn at 1.70 Å (3 O), Zn at 1.72 Å (3 O)", "other_H_Å": 2.463, "Bader_charge_e": -0.43}, {"nearest_O_Å": 2.519, "its_metals": "Ga at 1.58 Å (3 O), Zn at 1.82 Å (3 O)", "other_H_Å": 2.463, "Bader_charge_e": -0.45}]}, "end_over_the_start_eV": {"r²SCAN": 0.33, "HSE06": 0.2, "DD-PBE0": 0.14, "HISS": -0.01, "HSE06, relaxed": 0.2}, "barrier_eV": {"r²SCAN": 0.54, "HSE06": 0.49, "DD-PBE0": 0.42, "HISS": 0.23, "HSE06, relaxed": 0.48}, "barrier's_range_across_methods": {"eV": 0.31, "percent_of_their_mean": 72}, "zero-point_change_eV": 0.03, "rates": {"100 °C": {"prefactor_THz": 3.0, "log10_of_the_rate_per_second": {"r²SCAN": 5.2, "HSE06": 5.9, "DD-PBE0": 6.8, "HISS": 9.4, "HSE06, relaxed": 6.0}, "range_in_decades": 4.2, "H's_rate_over_D's": 1.2}, "250 °C": {"prefactor_THz": 4.0, "log10_of_the_rate_per_second": {"r²SCAN": 7.4, "HSE06": 7.9, "DD-PBE0": 8.5, "HISS": 10.4, "HSE06, relaxed": 8.0}, "range_in_decades": 3.0, "H's_rate_over_D's": 1.1}, "400 °C": {"prefactor_THz": 4.7, "log10_of_the_rate_per_second": {"r²SCAN": 8.6, "HSE06": 9.0, "DD-PBE0": 9.5, "HISS": 10.9, "HSE06, relaxed": 9.1}, "range_in_decades": 2.3, "H's_rate_over_D's": 1.1}}}, {"hop": "from two H on metals to H₂", "saddles_on_the_way": 1, "H_moves_Å": [1.52, 3.12], "film's_change": {"furthest_move": "Zn by 0.90 Å", "move_over_0.5_Å": "1 Zn"}, "saddle": {"its_unstable_mode_moves_most": "H", "hydrogen": [{"nearest_O_Å": 2.989, "its_metals": "Zn at 1.74 Å (3 O)", "other_H_Å": 1.104, "Bader_charge_e": -0.27}, {"nearest_O_Å": 2.616, "its_metals": "Zn at 1.78 Å (3 O)", "other_H_Å": 1.104, "Bader_charge_e": -0.1}], "atoms_within_3.5_Å_of_the_moving_H_xyz": "H 0.00 0.00 0.00; H -0.79 0.47 -0.61; Zn 1.70 0.29 -0.45; Ga 0.98 -0.41 1.95; O -0.77 -0.01 2.50; O 1.65 2.12 0.13; Zn -1.41 1.70 -1.68; O 2.56 -1.72 -0.91; O 2.29 0.67 -2.32; Zn 1.18 -3.09 -0.79; Ga 0.36 3.41 0.24; In -1.86 1.80 2.34", "imaginary_wavenumber_cm⁻¹": 933}, "end": {"hydrogen_is": "H₂", "hydrogen": [{"nearest_O_Å": 2.713, "other_H_Å": 0.747, "Bader_charge_e": -0.01}, {"nearest_O_Å": 2.851, "other_H_Å": 0.747, "Bader_charge_e": -0.01}], "trapped_electrons": {"of_the_highest_filled_level": "Zn with 3 O has 21% (and gains 0.43 e), Ga with 3 O has 19% (and gains 0.61 e)", "closest_of_those_metals": "Zn–Ga at 2.49 Å, against 3.03 in the perfect film"}}, "end_over_the_start_eV": {"r²SCAN": 0.66, "HSE06": 0.72, "DD-PBE0": 0.8, "HISS": 0.99, "HSE06, relaxed": 0.71}, "barrier_eV": {"r²SCAN": 1.56, "HSE06": 1.67, "DD-PBE0": 1.75, "HISS": 1.93, "HSE06, relaxed": 1.66}, "barrier's_range_across_methods": {"eV": 0.37, "percent_of_their_mean": 22}, "zero-point_change_eV": -0.14, "rates": {"100 °C": {"prefactor_THz": 5600.0, "log10_of_the_rate_per_second": {"r²SCAN": -5.4, "HSE06": -6.7, "DD-PBE0": -8.0, "HISS": -10.4, "HSE06, relaxed": -6.7}, "range_in_decades": 5.0, "H's_rate_over_D's": 3.7}, "250 °C": {"prefactor_THz": 1900.0, "log10_of_the_rate_per_second": {"r²SCAN": 0.2, "HSE06": -0.8, "DD-PBE0": -1.6, "HISS": -3.4, "HSE06, relaxed": -0.7}, "range_in_decades": 3.6, "H's_rate_over_D's": 2.4}, "400 °C": {"prefactor_THz": 1200.0, "log10_of_the_rate_per_second": {"r²SCAN": 3.4, "HSE06": 2.6, "DD-PBE0": 1.9, "HISS": 0.6, "HSE06, relaxed": 2.6}, "range_in_decades": 2.8, "H's_rate_over_D's": 1.9}}, "notes": ["At the end, in r²SCAN, the highest filled level lies over the conduction edge or within 0.3 eV of it, so in a larger cell the band may take its electrons.", "Its prefactor is unusually large, as the modes are much softer at the saddle. The harmonic rate may be too high."]}, {"hop": "from two H on metals to one H on metal and a hydroxyl", "saddles_on_the_way": 1, "H_moves_Å": [0.06, 2.49], "film's_change": {"furthest_move": "Ga by 0.38 Å"}, "saddle": {"its_unstable_mode_moves_most": "H", "hydrogen": [{"nearest_O_Å": 2.859, "its_metals": "Zn at 1.71 Å (3 O), Zn at 1.78 Å (2 O)", "other_H_Å": 3.558, "Bader_charge_e": -0.45}, {"nearest_O_Å": 1.41, "next_O_Å": 2.39, "between_those_O_Å": 3.54, "nearest_O's_metals": "Zn at 1.92 Å (4 O), Zn at 2.00 Å (4 O), Ga at 2.03 Å (3 O)", "its_metals": "Ga at 1.67 Å (3 O)", "other_H_Å": 3.558, "Bader_charge_e": 0.05}], "atoms_within_3.5_Å_of_the_moving_H_xyz": "H 0.00 0.00 0.00; O -0.08 -0.65 1.25; Ga -0.46 1.31 0.92; O 1.08 -0.41 -2.09; Zn -0.32 1.83 -1.67; Zn -0.31 -1.73 -1.92; Zn -1.49 -1.92 0.95; O 2.68 0.22 0.62; Ga 2.58 -0.60 -1.01; O 0.92 1.98 1.94; O -2.20 1.55 1.47; O -1.39 -2.70 -0.77; Zn 1.17 -1.03 2.77; Ga 2.53 2.19 0.99", "imaginary_wavenumber_cm⁻¹": 1463}, "end": {"hydrogen_is": "one H on metal and a hydroxyl", "hydrogen": [{"nearest_O_Å": 2.854, "its_metals": "Zn at 1.66 Å (3 O), Zn at 1.81 Å (2 O)", "other_H_Å": 5.095, "Bader_charge_e": -0.44}, {"nearest_O_Å": 0.979, "next_O_Å": 1.94, "between_those_O_Å": 2.79, "nearest_O's_metals": "Zn at 2.00 Å (4 O), Zn at 2.08 Å (4 O), Ga at 2.13 Å (3 O)", "other_H_Å": 5.095, "Bader_charge_e": 0.59}], "trapped_electrons": {"of_the_highest_filled_level": "Ga with 3 O has 25% (and gains 0.80 e), Zn with 2 O has 17% (and gains 0.40 e)", "closest_of_those_metals": "Ga–Zn at 2.47 Å, against 3.03 in the perfect film"}}, "end_over_the_start_eV": {"r²SCAN": 0.54, "HSE06": 0.54, "DD-PBE0": 0.6, "HISS": 0.75, "HSE06, relaxed": 0.54}, "barrier_eV": {"r²SCAN": 2.03, "HSE06": 2.14, "DD-PBE0": 2.24, "HISS": 2.53, "HSE06, relaxed": 2.14}, "barrier's_range_across_methods": {"eV": 0.5, "percent_of_their_mean": 23}, "zero-point_change_eV": -0.13, "rates": {"100 °C": {"prefactor_THz": 7900.0, "log10_of_the_rate_per_second": {"r²SCAN": -11.5, "HSE06": -13.0, "DD-PBE0": -14.3, "HISS": -18.3, "HSE06, relaxed": -13.0}, "range_in_decades": 6.8, "H's_rate_over_D's": 7.8}, "250 °C": {"prefactor_THz": 1000.0, "log10_of_the_rate_per_second": {"r²SCAN": -4.5, "HSE06": -5.6, "DD-PBE0": -6.6, "HISS": -9.4, "HSE06, relaxed": -5.6}, "range_in_decades": 4.9, "H's_rate_over_D's": 2.6}, "400 °C": {"prefactor_THz": 550.0, "log10_of_the_rate_per_second": {"r²SCAN": -0.5, "HSE06": -1.3, "DD-PBE0": -2.0, "HISS": -4.2, "HSE06, relaxed": -1.3}, "range_in_decades": 3.8, "H's_rate_over_D's": 2.0}}, "notes": ["At the end, in r²SCAN, the highest filled level lies over the conduction edge or within 0.3 eV of it, so in a larger cell the band may take its electrons."]}]}], "note_on_the_runs": "A run of rough relaxations has up to four, with the time of all and the steps of the longest.", "run_times": ["rough r²SCAN relaxations of a search, in our DFT code, 24 runs (169 atoms): 259 to 934 s each on 8 vCPUs (AMD EPYC).", "rough r²SCAN bands, with their saddles and descents, in our DFT code, 29 runs (169 atoms): 188 to 3,409 s each on 8 vCPUs (AMD EPYC).", "r²SCAN saddle search and single point, in our DFT code, 4 runs (169 atoms): 257 to 772 s each on 8 vCPUs (AMD EPYC).", "single points in HSE06, DD-PBE0, HISS, with the search for lower states, in our DFT code, 6 runs (169 atoms): 41 to 115 s each on one H200.", "HSE06 saddle search and single point, in our DFT code, 3 runs (169 atoms): 30 to 35 s each on one H200.", "r²SCAN relaxation and single point, in our DFT code, 3 runs (169 atoms): 252 to 264 s each on 8 vCPUs (AMD EPYC).", "HSE06 relaxation and single point, in our DFT code, 3 runs (169 atoms): 20 to 42 s each on one H200.", "the whole cell's rough r²SCAN force constants, by finite differences, in our DFT code, 4 runs (169 atoms): 191 to 238 s each on one H200."]}